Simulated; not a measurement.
{"material": "P-3m1 Ni₂In₃(01-11) on I-42d CuInTe₂(110)", "family": "metals on semiconductors and insulators", "design": {"substrate": "CuInTe2", "film": "Ni2In3", "fit": 1}, "method": "One abrupt interface between two stoichiometric slabs in vacuum, at 0 K, with the film strained to the substrate. Indices are on the axes of each space group's standard setting. Each crystal was relaxed beforehand in r²SCAN+rVV10 in VASP. The learned potential PET-MAD ranked its faces and endings, and with D3 chose the arrangement, and but for magnetic metals and some other magnets set the film's thinning and inner displacements and each slab's far face, which DFT holds as they are. r²SCAN+rVV10 in our DFT code (PAW, 480 eV, dipole correction) relaxed up to 6 Å on each side of the interface, and the same atoms of each slab alone, for up to three pairs of endings. The values are those of the pair with the highest work of separation less the cost of its two cuts, which is the potential's less what the bare slabs gain in DFT. Band edges are those of the unstrained bulk crystals in HSE06, plus any spin–orbit shift from r²SCAN in VASP, lined up by the atoms' potentials in each slab's middle, and followed to the interface along any field there.", "check_against_measurements": {"summary": "The barriers were compared with published measurements on 249 pairs, whatever face was measured and with a pair's two barriers related by its measured gap, and were 0.45 eV off for electrons and 0.53 for holes (root mean square), with the largest misses on wide gaps. Their differences between two substrates under one metal beat predicting none, though for electrons only narrowly without the gaps of over 5 eV, but those between two metals on one substrate didn't: they were 0.44 eV off against 0.38, though 70% of those measured at 0.2 eV or more had the right sign. The works were compared with those of 62 pairs, mostly from liquid drops on ceramics or glass and then raised by 28% (the median by which the solid metals' calculated surface energies exceed their liquids' measured surface tensions), and were 0.76 J/m² too high on average, most of all on nitrides, SiC and diamond, and their differences were worse than predicting none (1.04 against 0.54 J/m²). The dipole is unchecked. Where two metals' barriers were calculated to differ by 0.65 eV or more, the measured difference was typically a third of that, so a ranking of metals is the calculation's, and may not hold in real contacts. The 25 electron barriers that were calculated at 0.6 eV or less, with 1.5 eV or more for holes, were 0.5 eV too low on average. About a fifth of the library was added after this comparison: most of its magnets, ordered alloys and semimetals, every crystal of over 24 atoms, and those with Pr, Nd or a noble gas. Eleven electron barriers with those metals, seven of them Cr's, were then 0.77 eV off, or 0.43 without Cr on BN, which was 2.2 eV too low. Three more were stopped unfinished.", "properties": {"electron barrier": {"bar": "missed, with an error in a change of substrate of 0.63 eV, against a bar of 0.40 and 1.31 for predicting no change", "least_change_taken_as_resolved": "0.65 eV"}, "hole barrier": {"bar": "missed, with an error in a change of substrate of 0.80 eV, against a bar of 0.40 and 1.71 for predicting no change", "least_change_taken_as_resolved": "0.8 eV"}}, "failed": {"a barrier's change between two metals on one substrate": "an error of 0.44 eV, against a bar of 0.40 and 0.38 for predicting no change", "work of separation": "an error in a change of 1.04 J/m², against a bar of 0.45 and 0.54 for predicting no change"}}, "known_limit": "Against measurements of liquid metals on crystals with a gap, this method's works of separation did worse than predicting no change. They are those of ideal, clean faces, and can be many times the measured ones, above all on diamond, SiC and nitrides. Our DFT code often warns that a k-mesh, which is shifted off Γ, lacks the crystal's symmetry. For 107 bulk crystals with that warning, the HSE06 gaps were within 0.1 eV of VASP's. Its effect on the slabs is untested.", "warnings": ["Nothing tests how far the two crystals would react in time, or whether this interface could be grown. Other faces, endings or oxygen contents can give very different values."], "caution": "Some of these results are doubtful; see the notes after them.", "substrate": {"formula": "CuInTe2", "space_group": "I-42d", "lattice_lengths_A": [6.209, 6.209, 12.407], "face": "(110)", "cells_in_the_ending": 1, "outer_planes_before_relaxing": "CuInTe, Te at 0.3 Å, CuInTe at 2.3 Å, Te at 2.5 Å", "on_the_relaxed_bare_face": "each element's outermost atom lies at a depth of 0.0 Å for Te, 0.8 Å for In and 0.9 Å for Cu", "hse06_gap_eV": 0.83, "r2scan_rvv10_gap_without_spin_orbit_coupling_eV": 0.46, "spin_orbit_coupling_included": true, "bare_ionisation_energy_eV": 4.99, "bare_electron_affinity_eV": 4.16}, "film": {"formula": "Ni2In3", "space_group": "P-3m1", "lattice_lengths_A": [4.377, 4.377, 5.264], "face": "(01-11)", "cells_in_the_ending": 1, "outer_planes_before_relaxing": "In, Ni at 0.4 Å, In at 1.0 Å, Ni at 1.6 Å", "on_the_relaxed_bare_face": "each element's outermost atom lies at a depth of 0.0 Å for In and 0.5 Å for Ni", "note": "The lattice lengths are the unstrained crystal's, and the bare levels the strained film's.", "bare_work_function_eV": 4.27}, "fit": "4 cells of Ni₂In₃(01-11) on 2 of CuInTe₂(110), with [2-1-10] along [1-10], in 108.9 Å² and 168 atoms; the film is strained by +0.3% and −4.4% in the plane and +2.1% along its normal", "values": {"electron_barrier_eV": 0.3, "hole_barrier_eV": 0.53, "work_of_separation_J_per_m2": 0.98, "shortest_distance_across_A": 2.48, "interface_dipole_eV": -0.19}, "standard_errors": {}, "definitions": {"electron_barrier_eV": "The substrate's conduction edge less the Fermi level.", "hole_barrier_eV": "The Fermi level less the substrate's valence edge.", "work_of_separation_J_per_m2": "The energy to part the interface into two relaxed slabs, with the film still strained.", "shortest_distance_across_A": "The shortest distance between an atom of the substrate and one of the film.", "interface_dipole_eV": "How far joining raises the film's levels against the substrate's, from where a common vacuum level puts them."}, "search": ["the learned potential PET-MAD, with D3's dispersion, relaxed 32 placings, and has a work of separation of 1.07 J/m² for this one", "CuInTe₂ ends, before relaxing and in one cell of its face, in CuInTe, Te at 0.3 Å, CuInTe at 2.3 Å, Te at 2.5 Å", "Ni₂In₃ ends, before relaxing and in one cell of its face, in In, Ni at 0.4 Å, In at 1.0 Å, Ni at 1.6 Å"], "other_endings": [], "bonding": "shortest distance across 2.48 Å (Ni–Cu, the film's atom first); contacts within 1.17 times their covalent radii and 0.7 Å of both atoms' shortest: Ni–Cu 3.7 per nm² at 2.48–2.55 Å, Ni–In 3.7 per nm² at 2.58–2.89 Å, Ni–Te 3.7 per nm² at 2.58–2.70 Å, In–Cu 3.7 per nm² at 2.65–2.84 Å, In–Te 3.7 per nm² at 2.77–2.83 Å, In–In 3.7 per nm² at 2.93–3.18 Å", "structure": {"cell_A": [[5.073, 7.167, 0.0], [-10.127, 7.167, 0.0], [0.0, 0.0, 50.4]], "symbols": "Te Cu In Te Te Cu In Te Te Cu In Te Te Cu In Te Te Cu In Te Te Cu In Te Te Cu In Te Te Cu In Te Te Cu In Te Te Cu In Te Te Cu In Te Te Cu In Te Te Cu In Te Te Cu In Te Te Cu In Te Te Cu In Te Te Cu In Te Te Cu In Te Te Cu In Te Te Cu In Te Te Cu In Te Te Cu In Te In Ni In Ni In In Ni In Ni In In Ni In Ni In In Ni In Ni In In Ni In Ni In In Ni In Ni In In Ni In Ni In In Ni In Ni In In Ni In Ni In In Ni In Ni In In Ni In Ni In In Ni In Ni In In Ni In Ni In In Ni In Ni In In Ni In Ni In In Ni In Ni In", "substrate_atoms": 88, "positions_from_the_learned_potential_A": [[-0.02, 2.8, 7.8], [2.16, 3.86, 8.61], [-3.05, 7.35, 8.62], [2.29, 6.18, 7.69], [-6.37, 9.68, 10.02], [-6.12, 7.07, 9.95], [-3.8, 10.81, 10.15], [-1.06, 6.42, 10.32], [2.63, 6.36, 12.17], [-2.52, 7.16, 12.31], [-7.59, 10.72, 12.32], [-0.08, 2.56, 12.47], [-1.35, 6.15, 14.37], [-3.79, 10.75, 14.52], [-6.33, 7.17, 14.52], [-6.24, 9.98, 14.67], [0.09, 2.81, 16.56], [2.54, 3.58, 16.71], [-2.53, 7.17, 16.71], [2.45, 6.15, 16.86], [-6.41, 9.73, 18.76], [-6.33, 7.17, 18.91], [-3.79, 10.75, 18.91], [-1.17, 6.39, 19.06], [2.63, 6.39, 20.95], [-2.53, 7.17, 21.1], [2.54, 3.58, 21.1], [-0.08, 2.56, 21.25], [-1.35, 6.15, 23.15], [-3.79, 10.75, 23.3], [-6.33, 7.17, 23.3], [-6.24, 9.98, 23.45], [0.17, 2.81, 25.26], [-7.52, 10.74, 25.55], [-2.53, 7.11, 25.56], [2.51, 6.13, 25.59], [-6.31, 9.86, 27.66], [-6.18, 7.31, 27.69], [-3.73, 10.94, 27.46], [-1.33, 6.15, 27.97], [2.29, 6.04, 29.45], [-8.91, 7.34, 30.51], [-6.34, 10.91, 30.33], [0.16, 2.37, 29.52], [-2.54, 9.96, 7.8], [-5.44, 3.86, 8.61], [4.55, 7.35, 8.62], [-5.31, 6.18, 7.69], [1.23, 9.68, 10.02], [1.48, 7.07, 9.95], [-1.27, 3.65, 10.15], [-8.66, 6.42, 10.32], [-4.97, 6.36, 12.17], [-5.05, 14.33, 12.31], [0.01, 10.72, 12.32], [-2.61, 9.73, 12.47], [-3.88, 13.32, 14.37], [-1.26, 3.58, 14.52], [1.27, 7.17, 14.52], [-3.71, 2.81, 14.67], [-2.44, 9.98, 16.56], [0.01, 10.75, 16.71], [5.07, 7.17, 16.71], [-5.15, 6.15, 16.86], [1.19, 9.73, 18.76], [1.27, 7.17, 18.91], [-1.26, 3.58, 18.91], [-8.77, 6.39, 19.06], [-4.97, 6.39, 20.95], [5.07, 7.17, 21.1], [0.01, 10.75, 21.1], [-2.61, 9.73, 21.25], [-3.88, 13.32, 23.15], [-1.26, 3.58, 23.3], [1.27, 7.17, 23.3], [-3.71, 2.81, 23.45], [-2.4, 9.91, 25.23], [-0.01, 10.76, 25.46], [-10.06, 7.19, 25.55], [-5.17, 6.15, 25.63], [1.05, 9.58, 27.46], [1.0, 7.03, 27.43], [-1.43, 3.38, 27.46], [-8.65, 6.51, 27.97], [-4.69, 6.25, 29.53], [-2.29, 5.94, 30.51], [0.55, 10.09, 30.25], [-2.23, 9.69, 29.43], [-1.93, 2.79, 42.71], [-1.88, 5.45, 42.21], [-4.28, 4.45, 42.04], [-0.15, 1.53, 41.22], [-0.15, 4.22, 40.8], [-2.3, 5.74, 39.63], [1.51, 3.05, 39.26], [-0.82, 2.01, 38.68], [-0.61, 4.54, 38.06], [-3.14, 3.65, 37.71], [1.05, 3.36, 36.52], [-1.49, 2.48, 36.17], [-1.25, 5.02, 35.54], [-3.57, 3.96, 35.01], [0.16, 1.26, 34.61], [-1.9, 2.89, 33.41], [-1.97, 5.52, 32.99], [-1.68, 7.97, 32.37], [-0.26, 1.6, 31.92], [-0.24, 4.52, 31.35], [-3.19, 11.75, 42.71], [-8.22, 7.24, 42.21], [-5.54, 13.41, 42.04], [-1.41, 10.49, 41.22], [-6.48, 6.01, 40.8], [-8.64, 7.53, 39.63], [-4.82, 4.84, 39.26], [-2.08, 10.97, 38.68], [-6.94, 6.34, 38.06], [-4.4, 12.61, 37.71], [-5.28, 5.16, 36.51], [-2.75, 11.42, 36.15], [-7.62, 6.79, 35.55], [-4.85, 12.91, 34.98], [-1.07, 10.18, 34.59], [-3.22, 11.7, 33.44], [-8.33, 7.29, 32.99], [-8.18, 9.85, 32.54], [-1.53, 10.53, 31.86], [-6.81, 6.0, 31.36], [0.61, 6.38, 42.71], [0.65, 9.03, 42.21], [-1.74, 8.04, 42.04], [2.39, 5.12, 41.22], [2.39, 7.8, 40.8], [0.23, 9.33, 39.63], [4.04, 6.63, 39.26], [1.71, 5.59, 38.68], [1.93, 8.13, 38.06], [-0.61, 7.23, 37.71], [3.59, 6.94, 36.54], [1.06, 6.07, 36.16], [1.28, 8.61, 35.52], [-1.04, 7.55, 34.99], [2.75, 4.87, 34.61], [0.66, 6.45, 33.45], [0.58, 9.15, 32.86], [-4.4, 4.59, 32.64], [2.26, 5.17, 31.91], [2.39, 7.97, 31.47], [-5.73, 8.17, 42.71], [-5.68, 10.83, 42.21], [-8.07, 9.83, 42.04], [-3.94, 6.91, 41.22], [-3.94, 9.59, 40.8], [-6.1, 11.12, 39.63], [-2.29, 8.42, 39.26], [-4.62, 7.38, 38.68], [-4.4, 9.92, 38.06], [-6.94, 9.02, 37.71], [-2.73, 8.74, 36.55], [-5.29, 7.85, 36.17], [-5.07, 10.36, 35.52], [-7.38, 9.32, 35.0], [-3.56, 6.72, 34.62], [-5.82, 8.08, 33.41], [-5.8, 10.88, 32.91], [-5.53, 13.41, 32.41], [-4.06, 6.98, 31.92], [-4.06, 9.54, 31.58]], "relaxed_positions_A": [[-0.02, 2.8, 7.8], [2.16, 3.86, 8.61], [-3.05, 7.35, 8.62], [2.29, 6.18, 7.69], [-6.37, 9.68, 10.02], [-6.12, 7.07, 9.95], [-3.8, 10.81, 10.15], [-1.06, 6.42, 10.32], [2.63, 6.36, 12.17], [-2.52, 7.16, 12.31], [-7.59, 10.72, 12.32], [-0.08, 2.56, 12.47], [-1.35, 6.15, 14.37], [-3.79, 10.75, 14.52], [-6.33, 7.17, 14.52], [-6.24, 9.98, 14.67], [0.09, 2.81, 16.56], [2.54, 3.58, 16.71], [-2.53, 7.17, 16.71], [2.45, 6.15, 16.86], [-6.41, 9.73, 18.76], [-6.33, 7.17, 18.91], [-3.79, 10.75, 18.91], [-1.17, 6.39, 19.06], [2.63, 6.39, 20.95], [-2.53, 7.17, 21.1], [2.54, 3.58, 21.1], [-0.08, 2.56, 21.25], [-1.35, 6.15, 23.15], [-3.79, 10.75, 23.3], [-6.33, 7.17, 23.3], [-6.24, 9.98, 23.45], [0.16, 2.8, 25.26], [-7.53, 10.72, 25.56], [-2.52, 7.1, 25.57], [2.5, 6.1, 25.58], [-6.26, 9.87, 27.65], [-6.13, 7.33, 27.63], [-3.7, 10.99, 27.46], [-1.33, 6.09, 27.97], [2.45, 6.16, 29.4], [-8.92, 7.33, 30.54], [-6.41, 10.9, 30.34], [0.23, 2.41, 29.54], [-2.54, 9.96, 7.8], [-5.44, 3.86, 8.61], [4.55, 7.35, 8.62], [-5.31, 6.18, 7.69], [1.23, 9.68, 10.02], [1.48, 7.07, 9.95], [-1.27, 3.65, 10.15], [-8.66, 6.42, 10.32], [-4.97, 6.36, 12.17], [-5.05, 14.33, 12.31], [0.01, 10.72, 12.32], [-2.61, 9.73, 12.47], [-3.88, 13.32, 14.37], [-1.26, 3.58, 14.52], [1.27, 7.17, 14.52], [-3.71, 2.81, 14.67], [-2.44, 9.98, 16.56], [0.01, 10.75, 16.71], [5.07, 7.17, 16.71], [-5.15, 6.15, 16.86], [1.19, 9.73, 18.76], [1.27, 7.17, 18.91], [-1.26, 3.58, 18.91], [-8.77, 6.39, 19.06], [-4.97, 6.39, 20.95], [5.07, 7.17, 21.1], [0.01, 10.75, 21.1], [-2.61, 9.73, 21.25], [-3.88, 13.32, 23.15], [-1.26, 3.58, 23.3], [1.27, 7.17, 23.3], [-3.71, 2.81, 23.45], [-2.41, 9.91, 25.24], [-0.01, 10.74, 25.48], [-10.06, 7.19, 25.57], [-5.15, 6.12, 25.61], [1.03, 9.5, 27.47], [0.99, 6.95, 27.44], [-1.45, 3.31, 27.48], [-8.58, 6.56, 27.98], [-4.69, 6.24, 29.52], [-2.29, 5.94, 30.54], [0.54, 10.24, 30.21], [-2.26, 9.65, 29.42], [-1.95, 2.81, 42.74], [-1.91, 5.47, 42.24], [-4.3, 4.47, 42.07], [-0.17, 1.55, 41.25], [-0.17, 4.24, 40.83], [-2.33, 5.76, 39.66], [1.48, 3.07, 39.29], [-0.85, 2.03, 38.71], [-0.63, 4.56, 38.08], [-3.17, 3.67, 37.74], [1.04, 3.39, 36.55], [-1.51, 2.49, 36.21], [-1.27, 5.02, 35.57], [-3.59, 3.95, 35.05], [0.15, 1.28, 34.62], [-1.91, 2.91, 33.42], [-1.95, 5.53, 33.03], [-1.67, 7.99, 32.4], [-0.26, 1.59, 31.94], [-0.24, 4.49, 31.39], [-3.21, 11.77, 42.74], [-8.24, 7.26, 42.24], [-5.56, 13.43, 42.07], [-1.43, 10.51, 41.25], [-6.5, 6.03, 40.83], [-8.66, 7.55, 39.66], [-4.85, 4.86, 39.29], [-2.11, 10.99, 38.71], [-6.96, 6.36, 38.08], [-4.43, 12.63, 37.74], [-5.3, 5.17, 36.54], [-2.76, 11.44, 36.18], [-7.63, 6.81, 35.58], [-4.84, 12.94, 35.01], [-1.09, 10.18, 34.6], [-3.22, 11.72, 33.45], [-8.32, 7.27, 33.02], [-8.19, 9.86, 32.58], [-1.5, 10.54, 31.85], [-6.77, 6.01, 31.39], [0.58, 6.4, 42.74], [0.63, 9.05, 42.24], [-1.76, 8.06, 42.07], [2.36, 5.14, 41.25], [2.37, 7.82, 40.83], [0.21, 9.35, 39.66], [4.02, 6.65, 39.29], [1.69, 5.61, 38.71], [1.9, 8.15, 38.08], [-0.63, 7.25, 37.74], [3.58, 6.96, 36.56], [1.04, 6.08, 36.19], [1.27, 8.61, 35.55], [-1.05, 7.52, 35.04], [2.75, 4.89, 34.6], [0.65, 6.47, 33.45], [0.6, 9.18, 32.89], [-4.4, 4.62, 32.7], [2.26, 5.17, 31.9], [2.37, 7.97, 31.49], [-5.75, 8.19, 42.74], [-5.7, 10.85, 42.24], [-8.1, 9.85, 42.07], [-3.97, 6.93, 41.25], [-3.97, 9.61, 40.83], [-6.12, 11.14, 39.66], [-2.31, 8.44, 39.29], [-4.64, 7.4, 38.71], [-4.43, 9.94, 38.08], [-6.96, 9.05, 37.74], [-2.75, 8.76, 36.58], [-5.3, 7.87, 36.21], [-5.08, 10.39, 35.55], [-7.37, 9.35, 35.02], [-3.58, 6.74, 34.64], [-5.83, 8.09, 33.43], [-5.78, 10.86, 32.93], [-5.55, 13.41, 32.45], [-4.04, 6.99, 31.95], [-4.03, 9.55, 31.6]], "largest_force_eV_per_A": 0.027}, "notes_on_the_results": {"warnings": ["The joined cell has rearranged, moving an atom of Cu in CuInTe₂ by 1.4 Å, and another search could end elsewhere."]}, "run_times": ["structure search with the learned potential PET-MAD and D3 (168 atoms): 336 s on 16 vCPUs (AMD EPYC).", "r²SCAN+rVV10 potentials and edges of a bulk crystal in our DFT code (8 atoms): 7 s on 16 vCPUs (AMD EPYC).", "HSE06 band edges of a bulk crystal in our DFT code (8 atoms): 14 s on 16 vCPUs (AMD EPYC).", "r²SCAN+rVV10 relaxation of a slab in our DFT code, 3 runs (80 to 168 atoms): 81 to 1,180 s each on 16 vCPUs (AMD EPYC).", "r²SCAN+rVV10 single point of a slab in our DFT code (168 atoms): 340 s on 60 vCPUs (AMD EPYC).", "r²SCAN+rVV10 single point of a slab in our DFT code, 2 runs (80 to 88 atoms): 88 to 345 s each on 16 vCPUs (AMD EPYC, Intel Xeon)."]}